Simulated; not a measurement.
{"material": "C2/m BaBiO₃(10-1) on P-43m Cu₃TaTe₄(110)", "family": "junctions of semiconductors and insulators", "design": {"substrate": "Cu3TaTe4", "film": "BaBiO3", "fit": 1}, "method": "One abrupt interface between two stoichiometric slabs in vacuum, at 0 K, with the film strained to the substrate. Indices are on the axes of each space group's standard setting. Each crystal was relaxed beforehand in r²SCAN+rVV10 in VASP. The learned potential PET-MAD ranked its faces and endings, and with D3 chose the arrangement, and but for magnetic metals and some other magnets set the film's thinning and inner displacements and each slab's far face, which DFT holds as they are. r²SCAN+rVV10 in our DFT code (PAW, 480 eV, dipole correction) relaxed up to 6 Å on each side of the interface, and the same atoms of each slab alone, for up to three pairs of endings. The values are those of the pair with the highest work of separation less the cost of its two cuts, which is the potential's less what the bare slabs gain in DFT. Band edges are those of the unstrained bulk crystals in HSE06, plus any spin–orbit shift from r²SCAN in VASP, lined up by the atoms' potentials in each slab's middle, and followed to the interface along any field there.", "check_against_measurements": {"summary": "The valence offsets were compared with published measurements on 103 pairs, whatever face was measured, and the conduction offsets on 40, many of them derived from measured gaps. They were 0.91 and 0.93 eV off (root mean square). Half of the valence offsets were within 0.38 eV, but 19 missed by over 1 eV, and the worst by 3.9 eV. Sorted afterwards, those with a face that is said to be made neutral by a partly filled plane, or with a warning of a field, did no better than predicting no change, and those with a gap of over 6 eV were about 1.2 eV off. The work and the dipole are unchecked. About a fifth of the library was added after this comparison: most of its magnets, ordered alloys and semimetals, every crystal of over 24 atoms, and those with Pr, Nd or a noble gas.", "properties": {"valence offset": {"bar": "missed, with a mean error in a change of 0.92 eV, against a bar of 0.35 and 1.76 for predicting no change", "least_change_taken_as_resolved": "0.95 eV"}, "conduction offset": {"bar": "missed, with a mean error in a change of 0.70 eV, against a bar of 0.35 and 1.42 for predicting no change", "least_change_taken_as_resolved": "0.95 eV"}}}, "known_limit": "Our DFT code often warns that a k-mesh, which is shifted off Γ, lacks the crystal's symmetry. For 107 bulk crystals with that warning, the HSE06 gaps were within 0.1 eV of VASP's. Its effect on the slabs is untested.", "warnings": ["Spin–orbit coupling may close or invert BaBiO₃'s gap, which these edges don't allow for, so they may be out by a few tenths of an eV.", "Nothing tests how far the two crystals would react in time, or whether this interface could be grown. Other faces, endings or oxygen contents can give very different values."], "caution": "Some of these results are doubtful; see the notes after them.", "substrate": {"formula": "Cu3TaTe4", "space_group": "P-43m", "lattice_lengths_A": [5.907, 5.907, 5.907], "face": "(110)", "cells_in_the_ending": 1, "outer_planes_before_relaxing": "CuTe, CuTaTe₂ at 2.2 Å (the cut goes through a plane of Cu₂Te₂, and leaves it partly filled, with CuTe)", "on_the_relaxed_bare_face": "each element's outermost atom lies at a depth of 0.0 Å for Te, 0.5 Å for Cu and 2.2 Å for Ta", "hse06_gap_eV": 1.63, "r2scan_rvv10_gap_without_spin_orbit_coupling_eV": 1.26, "spin_orbit_coupling_included": true, "bare_ionisation_energy_eV": 4.85, "bare_electron_affinity_eV": 3.21}, "film": {"formula": "BaBiO3", "space_group": "C2/m", "lattice_lengths_A": [10.615, 6.133, 6.196], "face": "(10-1)", "cells_in_the_ending": 1, "outer_planes_before_relaxing": "O₂, O at 1.2 Å, Ba₂Bi₂ at 1.6 Å, O at 2.1 Å (the cut goes through a plane of O₄, and leaves it partly filled, with O₂)", "on_the_relaxed_bare_face": "each element's outermost atom lies at a depth of 0.0 Å for O, 0.9 Å for Bi and 0.9 Å for Ba", "note": "The lattice lengths are the unstrained crystal's, and the bare levels the strained film's.", "hse06_gap_eV": 0.59, "r2scan_rvv10_gap_without_spin_orbit_coupling_eV": 0.24, "spin_orbit_coupling_included": true, "bare_ionisation_energy_eV": 5.46, "bare_electron_affinity_eV": 4.87}, "fit": "1 cell of BaBiO₃(10-1) on 1 of Cu₃TaTe₄(110), with [010] along [001], in 49.4 Å² and 128 atoms; the film is strained by −3.5% and −3.7% in the plane and +3.0% along its normal", "values": {"valence_offset_eV": 0.67, "conduction_offset_eV": -0.38, "work_of_separation_J_per_m2": 0.84, "shortest_distance_across_A": 1.85, "interface_dipole_eV": 1.28, "alignment": "straddling (type I), with the lower conduction edge in BaBiO₃ and the higher valence edge in BaBiO₃"}, "standard_errors": {}, "definitions": {"valence_offset_eV": "The film's valence edge less the substrate's.", "conduction_offset_eV": "The film's conduction edge less the substrate's.", "work_of_separation_J_per_m2": "The energy to part the interface into two relaxed slabs, with the film still strained.", "shortest_distance_across_A": "The shortest distance between an atom of the substrate and one of the film.", "interface_dipole_eV": "How far joining raises the film's levels against the substrate's, from where a common vacuum level puts them."}, "search": ["the learned potential PET-MAD, with D3's dispersion, relaxed 48 placings of 2 pairs of endings, and has a work of separation of 0.94 J/m² for this one", "Cu₃TaTe₄ ends, before relaxing and in one cell of its face, in CuTe, CuTaTe₂ at 2.2 Å (the cut goes through a plane of Cu₂Te₂, and leaves it partly filled, with CuTe)", "BaBiO₃ ends, before relaxing and in one cell of its face, in O₂, O at 1.2 Å, Ba₂Bi₂ at 1.6 Å, O at 2.1 Å (the cut goes through a plane of O₄, and leaves it partly filled, with O₂)"], "other_endings": ["in the same DFT with BaBiO₃ ending in another arrangement of the same planes, which ranks 0.03 J/m² behind: valence offset −0.52 eV, conduction offset −1.56 eV, dipole −0.02 eV and work of separation 0.90 J/m², with a bare ionisation energy of 5.34 eV for BaBiO₃ and O–Cu nearest across (its joined cell's furthest atom, of O, moved 0.65 Å; less sure, for charge in r²SCAN's own bands)"], "bonding": "shortest distance across 1.85 Å (O–Cu, the film's atom first); contacts within 1.17 times their covalent radii and 0.7 Å of both atoms' shortest: O–Cu 2.0 per nm² at 1.85 Å, O–Te 2.0 per nm² at 1.92 Å", "structure": {"cell_A": [[5.907, 0.0, 0.0], [0.0, 8.354, 0.0], [0.0, 0.0, 64.8]], "symbols": "Te Cu Cu Ta Te Te Te Cu Cu Te Cu Ta Te Te Te Cu Cu Te Cu Ta Te Te Te Cu Cu Te Cu Ta Te Te Te Cu Cu Te Cu Ta Te Te Te Cu Cu Te Cu Ta Te Te Cu Te O O O Ba Bi Bi Ba O O O O O O Ba Bi Bi Ba O O O O O O Ba Bi Bi Ba O O O O O O Ba Bi Bi Ba O O O O O O Ba Bi Bi Ba O O O O O O Ba Bi Bi Ba O O O O O O Ba Bi Bi Ba O O O O O O Ba Bi Bi Ba O O O", "substrate_atoms": 48, "positions_from_the_learned_potential_A": [[4.51, 0.06, 6.74], [3.14, 2.04, 7.28], [0.01, 8.35, 8.94], [2.96, 8.34, 8.94], [1.38, 2.21, 9.02], [1.46, 6.2, 8.88], [4.48, 4.18, 10.96], [2.92, 6.25, 11.02], [2.98, 2.08, 11.05], [4.49, 8.33, 11.11], [0.0, 4.18, 13.12], [2.95, 4.18, 13.12], [1.42, 6.34, 13.12], [1.42, 2.01, 13.12], [4.48, 0.0, 15.14], [2.95, 2.09, 15.21], [2.95, 6.27, 15.21], [4.48, 4.18, 15.29], [0.0, 0.0, 17.3], [2.95, 0.0, 17.3], [1.42, 2.16, 17.3], [1.42, 6.19, 17.3], [4.48, 4.18, 19.31], [2.95, 6.27, 19.39], [2.95, 2.09, 19.39], [4.48, 0.0, 19.46], [0.0, 4.18, 21.48], [2.95, 4.18, 21.48], [1.42, 6.34, 21.48], [1.42, 2.01, 21.48], [4.48, 0.0, 23.49], [2.95, 2.09, 23.57], [2.95, 6.27, 23.57], [4.48, 4.18, 23.64], [0.0, 0.0, 25.65], [2.95, 0.0, 25.65], [1.42, 2.16, 25.65], [1.42, 6.19, 25.65], [4.49, 4.16, 27.56], [2.96, 6.26, 27.72], [2.94, 2.07, 27.76], [4.49, 8.35, 27.82], [0.11, 4.01, 29.64], [3.01, 4.22, 29.76], [1.37, 6.32, 29.79], [1.67, 1.99, 30.02], [2.84, 6.06, 31.82], [4.71, 4.3, 31.85], [1.49, 3.16, 58.06], [5.22, 7.09, 58.04], [3.33, 0.85, 57.44], [0.49, 5.11, 56.86], [3.31, 3.04, 57.17], [3.61, 7.26, 56.83], [0.47, 1.0, 57.15], [3.38, 5.21, 56.58], [4.69, 7.45, 55.08], [1.79, 7.44, 55.82], [5.25, 2.74, 55.3], [2.34, 2.79, 55.23], [0.71, 5.06, 54.21], [3.67, 1.07, 53.73], [0.69, 7.23, 53.75], [0.73, 3.04, 53.8], [3.66, 5.08, 53.81], [0.79, 1.04, 53.26], [2.18, 3.36, 52.27], [5.18, 3.35, 52.27], [2.23, 6.85, 52.1], [5.13, 6.86, 52.1], [3.68, 0.83, 51.11], [0.73, 5.1, 50.6], [3.68, 3.01, 50.59], [3.68, 7.18, 50.59], [0.73, 0.91, 50.57], [3.68, 5.19, 50.06], [5.13, 7.52, 49.08], [2.23, 7.51, 49.08], [5.19, 2.66, 48.91], [2.18, 2.66, 48.91], [0.72, 4.99, 47.92], [3.68, 0.91, 47.41], [0.73, 7.17, 47.4], [0.73, 2.99, 47.4], [3.68, 5.07, 47.38], [0.73, 0.99, 46.87], [2.18, 3.32, 45.89], [5.18, 3.32, 45.89], [2.23, 6.82, 45.72], [5.13, 6.82, 45.71], [3.68, 0.8, 44.73], [0.73, 5.07, 44.22], [3.68, 2.97, 44.21], [3.68, 7.15, 44.21], [0.73, 0.88, 44.19], [3.68, 5.15, 43.68], [5.13, 7.48, 42.7], [2.23, 7.48, 42.7], [5.19, 2.62, 42.53], [2.18, 2.63, 42.52], [0.72, 4.96, 41.53], [3.68, 0.87, 41.03], [0.73, 7.13, 41.01], [0.73, 2.96, 41.01], [3.68, 5.04, 41.0], [0.73, 0.96, 40.49], [2.18, 3.29, 39.5], [5.18, 3.28, 39.5], [2.23, 6.78, 39.33], [5.13, 6.79, 39.33], [3.67, 0.74, 38.28], [0.72, 5.03, 37.85], [3.7, 2.89, 37.85], [3.67, 7.09, 37.84], [0.73, 0.8, 37.65], [3.61, 5.05, 37.55], [5.09, 7.26, 36.33], [2.18, 7.39, 36.28], [5.33, 2.79, 36.2], [2.36, 2.58, 36.06], [1.08, 5.0, 35.29], [3.79, 0.77, 34.66], [0.88, 7.0, 34.47], [0.83, 2.91, 34.6], [3.77, 5.0, 35.01], [0.7, 0.76, 34.59], [4.2, 2.99, 33.21], [2.81, 6.94, 33.46]], "relaxed_positions_A": [[4.51, 0.06, 6.74], [3.14, 2.04, 7.28], [0.01, 8.35, 8.94], [2.96, 8.34, 8.94], [1.38, 2.21, 9.02], [1.46, 6.2, 8.88], [4.48, 4.18, 10.96], [2.92, 6.25, 11.02], [2.98, 2.08, 11.05], [4.49, 8.33, 11.11], [0.0, 4.18, 13.12], [2.95, 4.18, 13.12], [1.42, 6.34, 13.12], [1.42, 2.01, 13.12], [4.48, 0.0, 15.14], [2.95, 2.09, 15.21], [2.95, 6.27, 15.21], [4.48, 4.18, 15.29], [0.0, 0.0, 17.3], [2.95, 0.0, 17.3], [1.42, 2.16, 17.3], [1.42, 6.19, 17.3], [4.48, 4.18, 19.31], [2.95, 6.27, 19.39], [2.95, 2.09, 19.39], [4.48, 0.0, 19.46], [0.0, 4.18, 21.48], [2.95, 4.18, 21.48], [1.42, 6.34, 21.48], [1.42, 2.01, 21.48], [4.48, 0.0, 23.49], [2.95, 2.09, 23.57], [2.95, 6.27, 23.57], [4.48, 4.18, 23.64], [0.0, 0.0, 25.65], [2.95, 0.0, 25.65], [1.42, 2.16, 25.65], [1.42, 6.19, 25.65], [4.49, 4.16, 27.57], [2.95, 6.26, 27.73], [2.97, 2.06, 27.73], [4.49, 8.34, 27.82], [0.09, 4.04, 29.65], [3.0, 4.21, 29.76], [1.39, 6.32, 29.83], [1.62, 2.0, 29.94], [2.86, 6.05, 31.86], [4.69, 4.28, 31.87], [1.48, 3.17, 58.08], [5.22, 7.1, 58.05], [3.33, 0.86, 57.46], [0.48, 5.12, 56.88], [3.31, 3.05, 57.19], [3.61, 7.27, 56.85], [0.47, 1.01, 57.17], [3.37, 5.22, 56.6], [4.68, 7.46, 55.1], [1.78, 7.45, 55.84], [5.24, 2.74, 55.32], [2.34, 2.8, 55.25], [0.71, 5.07, 54.23], [3.66, 1.08, 53.75], [0.68, 7.23, 53.77], [0.72, 3.05, 53.82], [3.66, 5.08, 53.83], [0.78, 1.05, 53.28], [2.17, 3.37, 52.29], [5.18, 3.36, 52.29], [2.23, 6.86, 52.12], [5.12, 6.86, 52.12], [3.67, 0.84, 51.13], [0.72, 5.11, 50.62], [3.67, 3.02, 50.61], [3.67, 7.19, 50.61], [0.72, 0.92, 50.59], [3.68, 5.19, 50.08], [5.12, 7.53, 49.1], [2.22, 7.52, 49.1], [5.18, 2.67, 48.93], [2.17, 2.67, 48.93], [0.72, 5.0, 47.94], [3.67, 0.92, 47.43], [0.72, 7.18, 47.42], [0.72, 3.0, 47.42], [3.68, 5.08, 47.4], [0.72, 1.0, 46.89], [2.17, 3.33, 45.91], [5.18, 3.33, 45.91], [2.23, 6.83, 45.74], [5.12, 6.83, 45.73], [3.67, 0.8, 44.75], [0.72, 5.08, 44.24], [3.67, 2.98, 44.23], [3.67, 7.16, 44.22], [0.72, 0.88, 44.21], [3.68, 5.16, 43.7], [5.12, 7.49, 42.71], [2.22, 7.49, 42.72], [5.18, 2.63, 42.54], [2.17, 2.64, 42.54], [0.72, 4.96, 41.55], [3.67, 0.88, 41.05], [0.72, 7.14, 41.03], [0.72, 2.96, 41.03], [3.68, 5.04, 41.02], [0.72, 0.96, 40.51], [2.17, 3.3, 39.52], [5.18, 3.29, 39.52], [2.23, 6.79, 39.35], [5.12, 6.8, 39.35], [3.65, 0.74, 38.29], [0.72, 5.05, 37.86], [3.7, 2.91, 37.89], [3.66, 7.1, 37.87], [0.73, 0.81, 37.66], [3.6, 5.06, 37.57], [5.1, 7.26, 36.35], [2.18, 7.37, 36.29], [5.31, 2.83, 36.19], [2.35, 2.64, 36.05], [1.06, 5.03, 35.29], [3.77, 0.78, 34.73], [0.85, 7.02, 34.48], [0.82, 2.93, 34.62], [3.74, 5.03, 35.05], [0.71, 0.78, 34.67], [4.13, 2.99, 33.18], [2.79, 6.97, 33.46]], "largest_force_eV_per_A": 0.026}, "notes_on_the_results": {"warnings": ["Cu₃TaTe₄'s bare levels, and so the dipole, are those of its partly filled plane, and may be far from a real surface's. So may the line-up, where the crystals hardly bond.", "BaBiO₃'s bare levels, and so the dipole, are those of its partly filled plane, and may be far from a real surface's. So may the line-up, where the crystals hardly bond.", "The crystals have begun to react or mix, and the values include that. These atoms have lost at least half of their shortest bonds to their own crystal, and are bonded to the other: 1 O of BaBiO₃ (from Bi to Te)."]}, "run_times": ["structure search with the learned potential PET-MAD and D3 (128 atoms): 336 s on 16 vCPUs (Intel Xeon).", "r²SCAN+rVV10 potentials and edges of a bulk crystal in our DFT code, 2 runs (8 to 10 atoms): 6 to 8 s each on 16 vCPUs (AMD EPYC, Intel Xeon).", "HSE06 band edges of a bulk crystal in our DFT code, 2 runs (8 to 10 atoms): 16 to 18 s each on 16 vCPUs (AMD EPYC).", "r²SCAN+rVV10 relaxation of a slab in our DFT code, 5 runs (48 to 128 atoms): 61 to 1,363 s each on 16 vCPUs (AMD EPYC, Intel Xeon).", "r²SCAN+rVV10 single point of a slab in our DFT code, 5 runs (48 to 128 atoms): 57 to 1,006 s each on 16 vCPUs (AMD EPYC, Intel Xeon)."]}